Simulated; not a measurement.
{"property": "segregation of a dopant, solute or vacancy to a planar fault", "host": "GaAs", "host_structure": "zinc-blende", "fault": "extrinsic stacking fault on (1 1 1)", "guest": "Sn on a site of Ga, at a charge of +1", "series": ["Guests on sites of Ga at the extrinsic stacking fault on (1 1 1) in zinc-blende GaAs"], "definition": "A segregation energy is that of the cell with the guest at a site, less that with it at the reference, 11.1 Å from the fault's middle. A negative one means that the fault binds the guest. The cell has a uniform background of opposite charge, and no free carriers. The record is for this charge alone, which needn't be the stable one. The fault is polar: in r²SCAN an electron's potential energy steps by +0.003 eV across it, as the height rises towards the cation face. So a positive guest lies 0.003 eV higher anywhere below the fault, until free carriers screen the step. Its energies are shifted to count from the crystal on the other side, with the repeated cell's own field taken out. Every method takes r²SCAN's step, so they agree more than they otherwise would. ", "method": "r²SCAN in VASP 6.6.1, with plane waves and PAW, in a fixed periodic cell of 168 sites, in which the faults lie 23 Å apart and the guest 13.9 Å from its images. The learned potential PET-MAD, which knows no charge, relaxed 24 starts, with the guest or its neighbours pushed off each site. r²SCAN relaxed every atom, from each ideal site, shaken and without symmetry. It took the PAW files As, Ga and Sn_d, and our own optimiser moved the atoms. Any Bader charges are critic2's, on VASP's grid, and any moments are within the PAW spheres. The plane waves had a cutoff of 350 eV, with Gaussian smearing of 0.01 eV, and energies are taken to zero width. The k-mesh was 2×2×1, shifted off Γ. Each final structure was run with and without spin, unless it had closed shells and a gap of over 0.4 eV, and the lower state kept. HSE06 and PBEsol repeated the main sites as single points on r²SCAN's structures, at 350 and 350 eV. The structures were scaled by 1.002 for PBEsol, which brings the pure host to that functional's own volume. HSE06 began from r²SCAN's spin, at the one k-point (¼, ¼, ¼) and with a coarser grid for the orbitals, and its energies add r²SCAN's change from those to its own mesh and grid. There is no spin–orbit coupling, and no vibration or temperature. Neighbours are listed out to 3.00 Å, or to 1.22 times the nearest one's distance if that is more. The clean fault's and the perfect crystal's values are from smaller cells, with their own meshes and cutoffs. VASP's warning BRMIX is harmless where it comes from starting a charged cell with neutral atoms' densities.", "known_errors": "No segregation energy has been checked against a measurement. Wider or longer cells moved ten guests' energies by 0.003 eV (3%) on average, and at most by 0.019. A search with about three times the starts, and harder shakes, changed one of 32 cases drawn at random by over 0.01 eV: an interstitial H, by 0.08. None of those guests had a lone pair. Any checks and tests that are quoted were made in another program, our DFT code, on like cells. On 33 cases in semiconductors, the two programs' segregation energies differed on average by 0.005 eV (2%) in r²SCAN and 0.004 (2%) in HSE06, and at most by 0.04 of 1.5 eV.", "segregation_energy_on_the_site_nearest_the_fault's_middle_eV": {"r2SCAN": -0.012, "HSE06": -0.011, "PBEsol": -0.011}, "agreement": "The methods agree on the sign. They span 0.001, or 9% of their mean size.", "lowest_site_near_the_fault": {"height_ang": 2.05, "segregation_energy_eV": {"r2SCAN": -0.029, "HSE06": -0.026, "PBEsol": -0.029}}, "sites": [{"height_ang": -1.23, "segregation_energy_eV": {"r2SCAN": -0.012, "HSE06": -0.011, "PBEsol": -0.011}, "r2SCAN": {"without_the_guest": {"stacking": "cubic", "neighbours_ang": "4 As at 2.456"}, "neighbours_ang": "4 As at 2.598", "move_off_the_site_ang": 0.0, "bader_charge_e": 0.8, "gap_on_a_mesh_that_misses_the_band_edges_eV": 1.63}}, {"height_ang": 2.05, "segregation_energy_eV": {"r2SCAN": -0.029, "HSE06": -0.026, "PBEsol": -0.029}, "r2SCAN": {"without_the_guest": {"stacking": "hexagonal", "neighbours_ang": "3 As at 2.458, 1 As at 2.470"}, "neighbours_ang": "3 As at 2.602, 1 As at 2.612", "move_off_the_site_ang": 0.0, "bader_charge_e": 0.8, "gap_on_a_mesh_that_misses_the_band_edges_eV": 1.65}}, {"height_ang": -4.52, "segregation_energy_eV": {"r2SCAN": -0.026}, "r2SCAN": {"without_the_guest": {"stacking": "hexagonal", "neighbours_ang": "3 As at 2.458, 1 As at 2.469"}, "neighbours_ang": "3 As at 2.602, 1 As at 2.611", "move_off_the_site_ang": 0.0, "bader_charge_e": 0.8, "gap_on_a_mesh_that_misses_the_band_edges_eV": 1.61}}, {"height_ang": 5.34, "segregation_energy_eV": {"r2SCAN": -0.014}, "r2SCAN": {"without_the_guest": {"stacking": "cubic", "neighbours_ang": "4 As at 2.457"}, "neighbours_ang": "4 As at 2.599", "move_off_the_site_ang": 0.0, "bader_charge_e": 0.8, "gap_on_a_mesh_that_misses_the_band_edges_eV": 1.57}}, {"height_ang": 8.61, "segregation_energy_eV": {"r2SCAN": -0.001}, "r2SCAN": {"without_the_guest": {"stacking": "cubic", "neighbours_ang": "4 As at 2.456"}, "neighbours_ang": "4 As at 2.599", "move_off_the_site_ang": 0.0, "bader_charge_e": 0.8, "gap_on_a_mesh_that_misses_the_band_edges_eV": 1.6}}, {"height_ang": -11.07, "role": "the reference", "stands_at_eV": 0.003, "r2SCAN": {"without_the_guest": {"stacking": "cubic", "neighbours_ang": "4 As at 2.456"}, "neighbours_ang": "4 As at 2.599", "move_off_the_site_ang": 0.0, "bader_charge_e": 0.8, "gap_on_a_mesh_that_misses_the_band_edges_eV": 1.6}}], "clean_fault_r2SCAN": {"energy_mJ_per_m2": 49.5, "expansion_along_the_normal_ang": 0.04, "volume_for_each_site_ang3": 22.85}, "perfect_crystal_r2SCAN": {"space_group": "F-43m (216)", "unstrained_cell_to_which_the_indices_refer": {"a_ang": 5.672, "b_ang": 5.672, "c_ang": 5.672, "alpha": 90.0, "beta": 90.0, "gamma": 90.0}, "bulk_modulus_at_fixed_shape_and_sites_GPa": 74, "unstrained_gap_on_its_own_denser_mesh_eV": 0.98}, "structures_r2SCAN": {"about": "The atoms are those nearest the guest, in Å from it, with z along the fault's normal.", "cell_ang": [[12.032, -6.947, 0.0], [0.0, 13.893, 0.0], [0.0, 0.0, 22.962]], "at_a_height_of_-1.23_ang": ["Sn 0.000 0.000 0.000", "As 0.002 0.000 2.595", "As -2.120 -1.225 -0.869", "As 0.001 2.449 -0.869", "As 2.122 -1.224 -0.868", "Ga -4.061 0.022 0.017", "Ga -2.049 3.506 0.017", "Ga 2.050 3.506 0.017", "Ga -2.011 -3.529 0.017", "Ga 2.013 -3.529 0.017", "Ga 4.062 0.021 0.017", "Ga -2.048 1.184 3.311", "Ga 0.002 -2.368 3.311", "Ga 2.052 1.184 3.311", "Ga -2.017 -1.167 -3.353", "Ga 0.001 2.330 -3.354", "Ga 2.020 -1.167 -3.353", "As 0.002 -0.002 -4.121"], "at_the_reference": ["Sn 0.000 0.000 0.000", "As 2.120 1.224 -0.871", "As 0.001 -2.449 -0.871", "As 0.001 0.000 2.600", "As -2.121 1.224 -0.872", "Ga -2.048 -3.506 0.015", "Ga -2.012 3.527 0.014", "Ga 2.012 3.527 0.015", "Ga 4.061 -0.020 0.015", "Ga -4.061 -0.021 0.015", "Ga 2.050 -3.507 0.015", "Ga -2.049 -1.183 3.308", "Ga 2.051 -1.183 3.308", "Ga 0.001 2.368 3.308", "Ga 2.012 1.163 -3.341", "Ga -0.001 -2.325 -3.341", "Ga -2.015 1.162 -3.342"]}, "run_times": ["r²SCAN relaxation of the perfect crystal, in VASP (2 atoms): 119 s on 16 vCPUs (AMD EPYC).", "r²SCAN relaxation of a fault, with single points of it and of the perfect crystal, in VASP, 2 runs (14 to 32 atoms): 444 to 1,032 s each on 32 vCPUs (AMD EPYC).", "a search of a guest's sites and forms on the learned potential PET-MAD (168 atoms): 143 s on 16 vCPUs (AMD EPYC).", "r²SCAN runs of the wide cell without a guest, in VASP, 2 runs (168 atoms): 505 to 2,397 s each on 32 vCPUs (AMD EPYC).", "r²SCAN relaxation and single point of a guest at one site, in VASP, 6 runs (168 atoms): 1,137 to 1,383 s each on 32 vCPUs (AMD EPYC, Intel Xeon).", "HSE06 single points on r²SCAN's structures, in VASP, 3 runs (168 atoms): 1,400 to 1,852 s each on 32 vCPUs (AMD EPYC, Intel Xeon).", "PBEsol search for the perfect crystal's volume, in VASP (2 atoms): 22 s on 16 vCPUs (Intel Xeon).", "PBEsol single points on r²SCAN's structures, in VASP, 3 runs (168 atoms): 180 to 242 s each on 32 vCPUs (AMD EPYC, Intel Xeon)."]}